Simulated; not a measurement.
{"material": "Pbcm PbO(100) on Pnma GeS(100)", "family": "junctions of semiconductors and insulators", "design": {"substrate": "GeS", "film": "PbO", "fit": 1}, "method": "One abrupt interface between two stoichiometric slabs in vacuum, at 0 K, with the film strained to the substrate. Indices are on the axes of each space group's standard setting. Each crystal was relaxed beforehand in r²SCAN+rVV10 in VASP. The learned potential PET-MAD ranked its faces and endings, and with D3 chose the arrangement, and but for magnetic metals and some other magnets set the film's thinning and inner displacements and each slab's far face, which DFT holds as they are. r²SCAN+rVV10 in our DFT code (PAW, 480 eV, dipole correction) relaxed up to 6 Å on each side of the interface, and the same atoms of each slab alone, for up to three pairs of endings. The values are those of the pair with the highest work of separation less the cost of its two cuts, which is the potential's less what the bare slabs gain in DFT. Band edges are those of the unstrained bulk crystals in HSE06, plus any spin–orbit shift from r²SCAN in VASP, lined up by the atoms' potentials in each slab's middle, and followed to the interface along any field there.", "check_against_measurements": {"summary": "The valence offsets were compared with published measurements on 103 pairs, whatever face was measured, and the conduction offsets on 40, many of them derived from measured gaps. They were 0.91 and 0.93 eV off (root mean square). Half of the valence offsets were within 0.38 eV, but 19 missed by over 1 eV, and the worst by 3.9 eV. Sorted afterwards, those with a face that is said to be made neutral by a partly filled plane, or with a warning of a field, did no better than predicting no change, and those with a gap of over 6 eV were about 1.2 eV off. The work and the dipole are unchecked. About a fifth of the library was added after this comparison: most of its magnets, ordered alloys and semimetals, every crystal of over 24 atoms, and those with Pr, Nd or a noble gas.", "properties": {"valence offset": {"bar": "missed, with a mean error in a change of 0.92 eV, against a bar of 0.35 and 1.76 for predicting no change", "least_change_taken_as_resolved": "0.95 eV"}, "conduction offset": {"bar": "missed, with a mean error in a change of 0.70 eV, against a bar of 0.35 and 1.42 for predicting no change", "least_change_taken_as_resolved": "0.95 eV"}}}, "warnings": ["Nothing tests how far the two crystals would react in time, or whether this interface could be grown. Other faces, endings or oxygen contents can give very different values."], "substrate": {"formula": "GeS", "space_group": "Pnma", "lattice_lengths_A": [10.519, 3.602, 4.409], "face": "(100)", "cells_in_the_ending": 1, "outer_planes_before_relaxing": "GeS, GeS at 2.5 Å", "on_the_relaxed_bare_face": "each element's outermost atom lies at a depth of 0.0 Å for Ge and 0.3 Å for S", "hse06_gap_eV": 1.69, "r2scan_rvv10_gap_without_spin_orbit_coupling_eV": 1.3, "spin_orbit_coupling_included": true, "bare_ionisation_energy_eV": 5.16, "bare_electron_affinity_eV": 3.47}, "film": {"formula": "PbO", "space_group": "Pbcm", "lattice_lengths_A": [5.915, 5.502, 4.724], "face": "(100)", "cells_in_the_ending": 1, "outer_planes_before_relaxing": "Pb₂, O₂ at 0.6 Å, O₂ at 2.2 Å, Pb₂ at 2.7 Å", "on_the_relaxed_bare_face": "each element's outermost atom lies at a depth of 0.0 Å for Pb and 0.6 Å for O", "note": "The lattice lengths are the unstrained crystal's, and the bare levels the strained film's.", "hse06_gap_eV": 2.9, "r2scan_rvv10_gap_without_spin_orbit_coupling_eV": 2.45, "spin_orbit_coupling_included": true, "bare_ionisation_energy_eV": 5.43, "bare_electron_affinity_eV": 2.53}, "fit": "3 cells of PbO(100) on 5 of GeS(100), with [010] along [011], in 79.4 Å² and 196 atoms; the film is strained by +3.5% and −1.6% in the plane and +0.2% along its normal", "values": {"valence_offset_eV": -0.46, "conduction_offset_eV": 0.75, "work_of_separation_J_per_m2": 0.34, "shortest_distance_across_A": 3.69, "interface_dipole_eV": -0.19, "alignment": "straddling (type I), with the lower conduction edge in GeS and the higher valence edge in GeS"}, "standard_errors": {}, "definitions": {"valence_offset_eV": "The film's valence edge less the substrate's.", "conduction_offset_eV": "The film's conduction edge less the substrate's.", "work_of_separation_J_per_m2": "The energy to part the interface into two relaxed slabs, with the film still strained.", "shortest_distance_across_A": "The shortest distance between an atom of the substrate and one of the film.", "interface_dipole_eV": "How far joining raises the film's levels against the substrate's, from where a common vacuum level puts them."}, "search": ["the learned potential PET-MAD, with D3's dispersion, relaxed 32 placings, and has a work of separation of 0.34 J/m² for this one", "GeS ends, before relaxing and in one cell of its face, in GeS, GeS at 2.5 Å", "PbO ends, before relaxing and in one cell of its face, in Pb₂, O₂ at 0.6 Å, O₂ at 2.2 Å, Pb₂ at 2.7 Å"], "other_endings": [], "bonding": "shortest distance across 3.69 Å (Pb–S, the film's atom first); contacts within 1.17 times their covalent radii and 0.7 Å of both atoms' shortest: none", "structure": {"cell_A": [[3.602, 4.409, 0.0], [-10.806, 8.819, 0.0], [0.0, 0.0, 61.44]], "symbols": "Ge S S Ge Ge S S Ge Ge S S Ge Ge S S Ge Ge S S Ge Ge S S Ge Ge S S Ge Ge S S Ge Ge S S Ge Ge S S Ge Ge S S Ge Ge S S Ge Ge S S Ge Ge S S Ge Ge S S Ge Ge S S Ge Ge S S Ge Ge S S Ge Ge S S Ge Ge S S Ge Ge S S Ge Ge S S Ge Ge S S Ge Ge S S Ge Ge S S Ge Pb Pb O O O O Pb Pb Pb Pb O O O O Pb Pb Pb Pb O O O O Pb Pb Pb Pb O O O O Pb Pb Pb Pb O O O O Pb Pb Pb Pb O O O O Pb Pb Pb Pb O O O O Pb Pb Pb Pb O O O O Pb Pb Pb Pb O O O O Pb Pb Pb Pb O O O O Pb Pb Pb Pb O O O O Pb Pb Pb Pb O O O O Pb Pb", "substrate_atoms": 100, "positions_from_the_learned_potential_A": [[-8.11, 7.06, 6.82], [-9.9, 8.66, 7.13], [-4.5, 10.87, 9.16], [-6.3, 9.28, 9.46], [-8.1, 8.24, 12.18], [-6.3, 11.05, 12.48], [-4.5, 8.85, 14.55], [-6.3, 10.44, 14.84], [-8.1, 7.19, 17.44], [-9.91, 8.79, 17.74], [-4.5, 10.99, 19.81], [-6.3, 9.4, 20.1], [-8.1, 8.24, 22.7], [-6.3, 11.05, 23.0], [-4.5, 8.85, 25.07], [-6.3, 10.44, 25.36], [-8.12, 7.04, 28.08], [-9.91, 8.67, 28.39], [-4.54, 10.82, 30.43], [-6.34, 9.22, 30.72], [-0.9, 7.06, 6.82], [-2.7, 8.66, 7.13], [-0.9, 6.47, 9.16], [-2.7, 4.87, 9.46], [-4.5, 3.83, 12.18], [-2.7, 6.64, 12.48], [-0.9, 4.44, 14.55], [-2.7, 6.03, 14.84], [-0.9, 7.19, 17.44], [-2.7, 8.79, 17.74], [-0.9, 6.58, 19.81], [-2.7, 4.99, 20.1], [-4.5, 3.83, 22.7], [-2.7, 6.64, 23.0], [-0.9, 4.44, 25.07], [-2.7, 6.03, 25.36], [-0.9, 7.05, 28.1], [-2.72, 8.64, 28.39], [-0.9, 6.44, 30.46], [-2.71, 4.82, 30.73], [-4.5, 7.06, 6.82], [-6.3, 8.66, 7.13], [-4.5, 6.47, 9.16], [-2.7, 9.28, 9.46], [-4.5, 8.24, 12.18], [-6.3, 6.64, 12.48], [-4.5, 4.44, 14.55], [-6.3, 6.03, 14.84], [-4.5, 7.19, 17.44], [-6.3, 8.79, 17.74], [-4.5, 6.58, 19.81], [-2.7, 9.4, 20.1], [-4.5, 8.24, 22.7], [-6.3, 6.64, 23.0], [-4.5, 4.44, 25.07], [-6.3, 6.03, 25.36], [-4.52, 7.03, 28.09], [-6.32, 8.64, 28.39], [-4.53, 6.41, 30.45], [-2.72, 9.23, 30.72], [-8.11, 11.46, 6.82], [0.9, 4.25, 7.13], [-8.1, 10.87, 9.16], [-9.9, 9.28, 9.46], [2.7, 3.83, 12.18], [0.9, 2.24, 12.48], [-8.1, 8.85, 14.55], [0.9, 1.63, 14.84], [-8.1, 11.6, 17.44], [0.9, 4.38, 17.74], [-8.1, 10.99, 19.81], [-9.91, 9.4, 20.1], [2.7, 3.83, 22.7], [0.9, 2.24, 23.0], [-8.1, 8.85, 25.07], [0.9, 1.63, 25.36], [-8.11, 11.48, 28.06], [0.9, 4.27, 28.39], [-8.12, 10.85, 30.41], [-9.92, 9.27, 30.73], [-0.9, 2.65, 6.82], [-2.7, 4.25, 7.13], [-0.9, 2.06, 9.16], [0.9, 4.87, 9.46], [-0.9, 3.83, 12.18], [-2.7, 2.24, 12.48], [2.7, 4.44, 14.55], [0.9, 6.03, 14.84], [-0.9, 2.78, 17.44], [-2.7, 4.38, 17.74], [-0.9, 2.17, 19.81], [0.9, 4.99, 20.1], [-0.9, 3.83, 22.7], [-2.7, 2.24, 23.0], [2.7, 4.44, 25.07], [0.9, 6.03, 25.36], [-0.9, 2.67, 28.06], [-2.71, 4.26, 28.38], [-0.9, 2.07, 30.41], [0.91, 4.86, 30.72], [-6.23, 5.99, 54.62], [-2.73, 6.59, 54.62], [-4.85, 7.69, 54.04], [-4.13, 4.89, 54.04], [-2.32, 7.1, 52.49], [-6.65, 5.48, 52.49], [-4.54, 4.39, 51.91], [-4.43, 8.19, 51.91], [-6.21, 6.0, 48.68], [-2.72, 6.61, 48.68], [-4.83, 7.71, 48.09], [-4.11, 4.9, 48.09], [-2.3, 7.11, 46.54], [-6.63, 5.5, 46.54], [-4.52, 4.41, 45.95], [-4.41, 8.2, 45.95], [-6.21, 6.0, 42.75], [-2.72, 6.61, 42.75], [-4.83, 7.71, 42.16], [-4.11, 4.9, 42.17], [-2.3, 7.11, 40.61], [-6.63, 5.5, 40.61], [-4.52, 4.41, 40.02], [-4.41, 8.2, 40.02], [-6.3, 5.89, 36.76], [-2.81, 6.5, 36.75], [-4.92, 7.58, 36.19], [-4.18, 4.8, 36.19], [-2.39, 6.99, 34.62], [-3.11, 9.8, 34.63], [-4.6, 4.28, 34.04], [-4.5, 8.1, 34.04], [-9.83, 8.93, 54.62], [-6.34, 9.53, 54.62], [-8.45, 10.63, 54.04], [-7.73, 7.83, 54.04], [-5.92, 10.04, 52.49], [-10.25, 8.42, 52.49], [-8.14, 7.33, 51.91], [-8.03, 11.13, 51.91], [-9.81, 8.94, 48.68], [-6.32, 9.55, 48.68], [-8.43, 10.65, 48.09], [-7.71, 7.84, 48.09], [-5.9, 10.05, 46.54], [-10.23, 8.44, 46.54], [-8.12, 7.35, 45.95], [-8.01, 11.14, 45.95], [-9.81, 8.94, 42.75], [-6.32, 9.55, 42.75], [-8.43, 10.65, 42.16], [-7.71, 7.84, 42.17], [-5.9, 10.05, 40.61], [-10.23, 8.44, 40.61], [-8.12, 7.35, 40.02], [-8.01, 11.14, 40.02], [-9.89, 8.83, 36.82], [-6.39, 9.43, 36.79], [-8.52, 10.52, 36.25], [-7.79, 7.75, 36.23], [-5.99, 9.95, 34.66], [-6.72, 12.72, 34.7], [-8.21, 7.25, 34.07], [-8.11, 11.03, 34.1], [-2.63, 3.05, 54.62], [0.87, 3.65, 54.62], [-1.24, 4.75, 54.04], [-0.52, 1.96, 54.04], [1.28, 4.16, 52.49], [-3.05, 2.54, 52.49], [-0.93, 1.45, 51.91], [-0.83, 5.25, 51.91], [-2.61, 3.06, 48.68], [0.89, 3.67, 48.68], [-1.22, 4.77, 48.09], [-0.51, 1.97, 48.09], [1.3, 4.17, 46.54], [-3.02, 2.56, 46.54], [-0.92, 1.47, 45.95], [-0.8, 5.27, 45.95], [-2.61, 3.06, 42.75], [0.89, 3.67, 42.75], [-1.22, 4.77, 42.16], [-0.51, 1.97, 42.17], [1.3, 4.17, 40.61], [-3.02, 2.56, 40.61], [-0.92, 1.47, 40.02], [-0.8, 5.27, 40.02], [-2.71, 2.96, 36.78], [0.79, 3.56, 36.81], [-1.32, 4.64, 36.21], [-0.59, 1.86, 36.24], [1.21, 4.06, 34.68], [0.49, 6.85, 34.65], [-0.99, 1.34, 34.1], [-0.88, 5.13, 34.07]], "relaxed_positions_A": [[-8.11, 7.06, 6.82], [-9.9, 8.66, 7.13], [-4.5, 10.87, 9.16], [-6.3, 9.28, 9.46], [-8.1, 8.24, 12.18], [-6.3, 11.05, 12.48], [-4.5, 8.85, 14.55], [-6.3, 10.44, 14.84], [-8.1, 7.19, 17.44], [-9.91, 8.79, 17.74], [-4.5, 10.99, 19.81], [-6.3, 9.4, 20.1], [-8.1, 8.24, 22.7], [-6.3, 11.05, 23.0], [-4.5, 8.85, 25.07], [-6.3, 10.44, 25.36], [-8.13, 7.06, 28.08], [-9.91, 8.67, 28.38], [-4.53, 10.84, 30.42], [-6.34, 9.25, 30.72], [-0.9, 7.06, 6.82], [-2.7, 8.66, 7.13], [-0.9, 6.47, 9.16], [-2.7, 4.87, 9.46], [-4.5, 3.83, 12.18], [-2.7, 6.64, 12.48], [-0.9, 4.44, 14.55], [-2.7, 6.03, 14.84], [-0.9, 7.19, 17.44], [-2.7, 8.79, 17.74], [-0.9, 6.58, 19.81], [-2.7, 4.99, 20.1], [-4.5, 3.83, 22.7], [-2.7, 6.64, 23.0], [-0.9, 4.44, 25.07], [-2.7, 6.03, 25.36], [-0.9, 7.07, 28.1], [-2.72, 8.65, 28.39], [-0.9, 6.47, 30.46], [-2.7, 4.83, 30.72], [-4.5, 7.06, 6.82], [-6.3, 8.66, 7.13], [-4.5, 6.47, 9.16], [-2.7, 9.28, 9.46], [-4.5, 8.24, 12.18], [-6.3, 6.64, 12.48], [-4.5, 4.44, 14.55], [-6.3, 6.03, 14.84], [-4.5, 7.19, 17.44], [-6.3, 8.79, 17.74], [-4.5, 6.58, 19.81], [-2.7, 9.4, 20.1], [-4.5, 8.24, 22.7], [-6.3, 6.64, 23.0], [-4.5, 4.44, 25.07], [-6.3, 6.03, 25.36], [-4.52, 7.04, 28.1], [-6.32, 8.64, 28.38], [-4.52, 6.43, 30.45], [-2.73, 9.25, 30.73], [-8.11, 11.46, 6.82], [0.9, 4.25, 7.13], [-8.1, 10.87, 9.16], [-9.9, 9.28, 9.46], [2.7, 3.83, 12.18], [0.9, 2.24, 12.48], [-8.1, 8.85, 14.55], [0.9, 1.63, 14.84], [-8.1, 11.6, 17.44], [0.9, 4.38, 17.74], [-8.1, 10.99, 19.81], [-9.91, 9.4, 20.1], [2.7, 3.83, 22.7], [0.9, 2.24, 23.0], [-8.1, 8.85, 25.07], [0.9, 1.63, 25.36], [-8.11, 11.5, 28.05], [0.9, 4.29, 28.37], [-8.11, 10.88, 30.39], [-9.91, 9.3, 30.72], [-0.9, 2.65, 6.82], [-2.7, 4.25, 7.13], [-0.9, 2.06, 9.16], [0.9, 4.87, 9.46], [-0.9, 3.83, 12.18], [-2.7, 2.24, 12.48], [2.7, 4.44, 14.55], [0.9, 6.03, 14.84], [-0.9, 2.78, 17.44], [-2.7, 4.38, 17.74], [-0.9, 2.17, 19.81], [0.9, 4.99, 20.1], [-0.9, 3.83, 22.7], [-2.7, 2.24, 23.0], [2.7, 4.44, 25.07], [0.9, 6.03, 25.36], [-0.9, 2.69, 28.05], [-2.71, 4.27, 28.36], [-0.9, 2.09, 30.39], [0.92, 4.88, 30.71], [-6.25, 5.96, 54.57], [-2.75, 6.56, 54.57], [-4.87, 7.66, 53.98], [-4.15, 4.86, 53.99], [-2.34, 7.07, 52.44], [-6.67, 5.45, 52.44], [-4.56, 4.36, 51.85], [-4.45, 8.16, 51.85], [-6.23, 5.97, 48.63], [-2.74, 6.58, 48.62], [-4.85, 7.67, 48.04], [-4.13, 4.87, 48.04], [-2.32, 7.08, 46.48], [-6.65, 5.47, 46.49], [-4.54, 4.38, 45.9], [-4.43, 8.17, 45.9], [-6.23, 5.97, 42.7], [-2.74, 6.58, 42.69], [-4.85, 7.67, 42.11], [-4.13, 4.87, 42.11], [-2.32, 7.08, 40.55], [-6.65, 5.47, 40.56], [-4.54, 4.38, 39.97], [-4.43, 8.17, 39.97], [-6.29, 5.89, 36.72], [-2.81, 6.5, 36.73], [-4.91, 7.59, 36.14], [-4.19, 4.8, 36.13], [-2.39, 6.99, 34.59], [-3.1, 9.8, 34.59], [-4.6, 4.27, 34.0], [-4.5, 8.11, 34.0], [-9.85, 8.89, 54.57], [-6.36, 9.5, 54.57], [-8.47, 10.6, 53.98], [-7.75, 7.8, 53.99], [-5.95, 10.01, 52.44], [-10.27, 8.39, 52.44], [-8.16, 7.3, 51.85], [-8.05, 11.1, 51.85], [-9.83, 8.91, 48.63], [-6.34, 9.52, 48.62], [-8.45, 10.61, 48.04], [-7.73, 7.81, 48.04], [-5.93, 10.02, 46.48], [-10.25, 8.41, 46.49], [-8.14, 7.32, 45.9], [-8.03, 11.11, 45.9], [-9.83, 8.91, 42.7], [-6.34, 9.52, 42.69], [-8.45, 10.61, 42.11], [-7.73, 7.81, 42.11], [-5.93, 10.02, 40.55], [-10.25, 8.41, 40.56], [-8.14, 7.32, 39.97], [-8.03, 11.11, 39.97], [-9.88, 8.83, 36.79], [-6.39, 9.43, 36.75], [-8.51, 10.53, 36.21], [-7.79, 7.74, 36.18], [-5.99, 9.95, 34.62], [-6.72, 12.73, 34.66], [-8.22, 7.25, 34.04], [-8.11, 11.04, 34.07], [-2.65, 3.02, 54.57], [0.85, 3.62, 54.57], [-1.27, 4.72, 53.98], [-0.55, 1.92, 53.99], [1.26, 4.13, 52.44], [-3.07, 2.51, 52.44], [-0.96, 1.42, 51.85], [-0.85, 5.22, 51.85], [-2.63, 3.03, 48.63], [0.86, 3.64, 48.62], [-1.24, 4.73, 48.04], [-0.53, 1.93, 48.04], [1.28, 4.14, 46.48], [-3.05, 2.53, 46.49], [-0.94, 1.44, 45.9], [-0.83, 5.23, 45.9], [-2.63, 3.03, 42.7], [0.86, 3.64, 42.69], [-1.24, 4.73, 42.11], [-0.53, 1.93, 42.11], [1.28, 4.14, 40.55], [-3.05, 2.53, 40.56], [-0.94, 1.44, 39.97], [-0.83, 5.23, 39.97], [-2.71, 2.96, 36.75], [0.79, 3.55, 36.79], [-1.31, 4.65, 36.17], [-0.59, 1.85, 36.2], [1.21, 4.06, 34.66], [0.5, 6.85, 34.62], [-0.99, 1.34, 34.07], [-0.88, 5.14, 34.04]], "largest_force_eV_per_A": 0.042}, "run_times": ["structure search with the learned potential PET-MAD and D3 (196 atoms): 439 s on 16 vCPUs (AMD EPYC).", "r²SCAN+rVV10 potentials and edges of a bulk crystal in our DFT code, 2 runs (8 atoms): 3 to 6 s each on 16 vCPUs (AMD EPYC, Intel Xeon).", "HSE06 band edges of a bulk crystal in our DFT code, 2 runs (8 atoms): 5 to 6 s each on 16 vCPUs (AMD EPYC).", "r²SCAN+rVV10 relaxation of a slab in our DFT code, 3 runs (96 to 196 atoms): 101 to 588 s each on 16 vCPUs (AMD EPYC, Intel Xeon).", "r²SCAN+rVV10 single point of a slab in our DFT code, 3 runs (96 to 196 atoms): 51 to 272 s each on 16 vCPUs (AMD EPYC)."]}